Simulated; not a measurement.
{"formula": "RbIF8", "space_group": "P4/nmm", "property": "effective masses", "method": {"name": "r²SCAN without spin–orbit coupling or phonons, as the bare bands' conductivity masses, averaged over each edge's carriers at 300 K", "program": "The DFT code and BoltzTraP2 26.3.1", "known_error": "We have no test on bands as narrow as its holes', whose masses depend strongly on the functional, and whose real carriers often hop as small polarons, while in our tests the electrons' masses of 12 semiconductors were 8% off HSE06's."}, "notes": ["A carrier's mass is the harmonic mean over directions.", "The distance to the next band is the least at one k-point, among the states within 0.1 eV of the edge.", "A density-of-states mass gives the effective density of states at 300 K, and can lie under the conductivity mass where a band isn't parabolic.", "Spin–orbit coupling on its heavy atoms can change the masses markedly.", "Values are capped at 50 mₑ. A heavier mass is only rough, and the interpolation's noise can make it far too light.", "The remaining notes are on the crystal's structure and ground state.", "The gap of a halide in r²SCAN is typically 25 to 35% too narrow, by our tests."], "caution": "Some of these results are doubtful; see the notes after them.", "structure": {"origin_choice": 2, "cell": {"a": 7.538, "c": 5.058}, "sites": [["Rb", "2a", 0.75, 0.25, 0], ["I", "2c", 0.25, 0.25, 0.3869], ["F", "8i", 0.25, 0.0356, 0.5878], ["F", "8j", 0.099, 0.099, 0.1788]], "relaxed_in": "r²SCAN", "starting_structure": "a guess, made by putting other elements into another crystal's structure, and relaxing or resizing it with learned potentials"}, "values": {"electron_mass_mₑ": 1.2, "electron_masses_by_direction_mₑ": {"in the ab plane": 1.2, "along c": 1.4}, "electron_density_of_states_mass_mₑ": 1.2, "effective_density_of_conduction_states_at_300_K_per_cm3": 3.2e+19, "conduction_bottom_at": "Γ", "distance_to_the_next_conduction_band_eV": 0.59, "hole_mass_mₑ": "over 50", "hole_masses_by_direction_mₑ": {"in the ab plane": 45, "along c": "over 50"}, "hole_density_of_states_mass_mₑ": 29, "effective_density_of_valence_states_at_300_K_per_cm3": 3.9e+21, "valence_top_at": "Z", "distance_to_the_next_valence_band_eV": 0.0}, "ground_state": {"method": "r²SCAN", "program": "dft", "energy_above_hull_meV_per_atom": 0, "magnetic_order": "none"}, "notes_on_the_results": {"notes": ["Holes, whose edge lies at Z: 44.9 mₑ in the ab plane and 65 along c, with a harmonic mean of 50. Their density-of-states mass, with all bands and valleys, is 29.0 mₑ. At the edge's own wavevector, the next band lies 0.09 eV lower. Among the states within 0.1 eV of the edge, that vertical distance falls to zero.", "A check of the slopes at some points suggests that the interpolation makes the holes about 7% too light."]}, "run_times": {"this_property": ["r²SCAN single point with band energies, 2 runs (20 atoms, 45 k-points): 16 s (bands at 1 k-point) and 26 s (bands at 30 k-points) on 4 vCPUs (Intel Xeon).", "r²SCAN single point with band energies, 4 runs (20 atoms, 45 k-points): from 11 s (bands at 39 k-points) to 27 s (bands at 100 k-points) on 16 vCPUs, summing to 70 s.", "BoltzTraP2, band interpolation and Boltzmann transport (20 atoms, 9 bands, 133 irreducible k-points): 5 s on 4 vCPUs (AMD EPYC).", "Together these used 22 vCPU-minutes."]}}